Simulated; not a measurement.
{"material": "Fm-3m LaSe(100) on R3m InGaZnO₄(11-20)", "family": "metals on semiconductors and insulators", "design": {"substrate": "InGaZnO4", "film": "LaSe", "fit": 1}, "method": "One abrupt interface between two stoichiometric slabs in vacuum, at 0 K, with the film strained to the substrate. Indices are on the axes of each space group's standard setting. Each crystal was relaxed beforehand in r²SCAN+rVV10 in VASP. The learned potential PET-MAD ranked its faces and endings, and with D3 chose the arrangement, and but for magnetic metals and some other magnets set the film's thinning and inner displacements and each slab's far face, which DFT holds as they are. r²SCAN+rVV10 in our DFT code (PAW, 480 eV, dipole correction) relaxed up to 6 Å on each side of the interface, and the same atoms of each slab alone, for up to three pairs of endings. The values are those of the pair with the highest work of separation less the cost of its two cuts, which is the potential's less what the bare slabs gain in DFT. Band edges are those of the unstrained bulk crystals in HSE06, plus any spin–orbit shift from r²SCAN in VASP, lined up by the atoms' potentials in each slab's middle, and followed to the interface along any field there.", "check_against_measurements": {"summary": "The barriers were compared with published measurements on 249 pairs, whatever face was measured and with a pair's two barriers related by its measured gap, and were 0.45 eV off for electrons and 0.53 for holes (root mean square), with the largest misses on wide gaps. Their differences between two substrates under one metal beat predicting none, though for electrons only narrowly without the gaps of over 5 eV, but those between two metals on one substrate didn't: they were 0.44 eV off against 0.38, though 70% of those measured at 0.2 eV or more had the right sign. The works were compared with those of 62 pairs, mostly from liquid drops on ceramics or glass and then raised by 28% (the median by which the solid metals' calculated surface energies exceed their liquids' measured surface tensions), and were 0.76 J/m² too high on average, most of all on nitrides, SiC and diamond, and their differences were worse than predicting none (1.04 against 0.54 J/m²). The dipole is unchecked. Where two metals' barriers were calculated to differ by 0.65 eV or more, the measured difference was typically a third of that, so a ranking of metals is the calculation's, and may not hold in real contacts. The 25 electron barriers that were calculated at 0.6 eV or less, with 1.5 eV or more for holes, were 0.5 eV too low on average. About a fifth of the library was added after this comparison: most of its magnets, ordered alloys and semimetals, every crystal of over 24 atoms, and those with Pr, Nd or a noble gas. Eleven electron barriers with those metals, seven of them Cr's, were then 0.77 eV off, or 0.43 without Cr on BN, which was 2.2 eV too low. Three more were stopped unfinished.", "properties": {"electron barrier": {"bar": "missed, with an error in a change of substrate of 0.63 eV, against a bar of 0.40 and 1.31 for predicting no change", "least_change_taken_as_resolved": "0.65 eV"}, "hole barrier": {"bar": "missed, with an error in a change of substrate of 0.80 eV, against a bar of 0.40 and 1.71 for predicting no change", "least_change_taken_as_resolved": "0.8 eV"}}, "failed": {"a barrier's change between two metals on one substrate": "an error of 0.44 eV, against a bar of 0.40 and 0.38 for predicting no change", "work of separation": "an error in a change of 1.04 J/m², against a bar of 0.45 and 0.54 for predicting no change"}}, "known_limit": "Against measurements of liquid metals on crystals with a gap, this method's works of separation did worse than predicting no change. They are those of ideal, clean faces, and can be many times the measured ones, above all on diamond, SiC and nitrides. Our DFT code often warns that a k-mesh, which is shifted off Γ, lacks the crystal's symmetry. For 107 bulk crystals with that warning, the HSE06 gaps were within 0.1 eV of VASP's. Its effect on the slabs is untested.", "warnings": ["InGaZnO₄ is a small ordered cell, which stands for a crystal whose mixed atoms are usually disordered. Its gap and band edges may differ from a random one's by a few tenths of an eV.", "Nothing tests how far the two crystals would react in time, or whether this interface could be grown. Other faces, endings or oxygen contents can give very different values."], "caution": "Some of these results are doubtful; see the notes after them.", "substrate": {"formula": "InGaZnO4", "space_group": "R3m", "lattice_lengths_A": [3.31, 3.31, 25.721], "face": "(11-20)", "cells_in_the_ending": 1, "outer_planes_before_relaxing": "InGaZnO₄, InGaZnO₄ at 1.7 Å", "on_the_relaxed_bare_face": "each element's outermost atom lies at a depth of 0.0 Å for O, 0.3 Å for In, 0.3 Å for Ga and 0.4 Å for Zn", "hse06_gap_eV": 2.99, "r2scan_rvv10_gap_without_spin_orbit_coupling_eV": 1.71, "spin_orbit_coupling_included": true, "bare_ionisation_energy_eV": 7.15, "bare_electron_affinity_eV": 4.16}, "film": {"formula": "LaSe", "space_group": "Fm-3m", "lattice_lengths_A": [6.083, 6.083, 6.083], "face": "(100)", "cells_in_the_ending": 1, "outer_planes_before_relaxing": "LaSe, LaSe at 3.0 Å", "on_the_relaxed_bare_face": "each element's outermost atom lies at a depth of 0.0 Å for Se and 0.3 Å for La", "note": "The lattice lengths are the unstrained crystal's, and the bare levels the strained film's.", "bare_work_function_eV": 2.31}, "fit": "8 cells of LaSe(100) on 3 of InGaZnO₄(11-20), with [01-3] along [2-201], in 147.5 Å² and 295 atoms; the film is strained by +2.6% and −2.9% in the plane and +0.4% along its normal", "values": {"electron_barrier_eV": -0.46, "hole_barrier_eV": 3.45, "work_of_separation_J_per_m2": 1.73, "shortest_distance_across_A": 2.1, "interface_dipole_eV": -1.39}, "standard_errors": {"electron_barrier_eV": 0.46, "hole_barrier_eV": 0.46, "interface_dipole_eV": 0.46}, "definitions": {"electron_barrier_eV": "The substrate's conduction edge less the Fermi level.", "hole_barrier_eV": "The Fermi level less the substrate's valence edge.", "work_of_separation_J_per_m2": "The energy to part the interface into two relaxed slabs, with the film still strained.", "shortest_distance_across_A": "The shortest distance between an atom of the substrate and one of the film.", "interface_dipole_eV": "How far joining raises the film's levels against the substrate's, from where a common vacuum level puts them.", "standard_errors": "Rough allowances for tied endings, a field in a slab, charge in r²SCAN's bands or a semimetal's gap on the k-mesh. They aren't statistical, and leave out the method's own error."}, "search": ["the learned potential PET-MAD, with D3's dispersion, relaxed 32 placings, and has a work of separation of 1.87 J/m² for this one", "InGaZnO₄ ends, before relaxing and in one cell of its face, in InGaZnO₄, InGaZnO₄ at 1.7 Å", "LaSe ends, before relaxing and in one cell of its face, in LaSe, LaSe at 3.0 Å"], "other_endings": [], "bonding": "shortest distance across 2.10 Å (La–O, the film's atom first); contacts within 1.17 times their covalent radii and 0.7 Å of both atoms' shortest: La–O 6.8 per nm² at 2.10–2.73 Å, La–In 0.7 per nm² at 3.25 Å, La–Zn 0.7 per nm² at 3.80 Å", "structure": {"cell_A": [[-3.822, 8.574, 0.0], [-13.377, -8.574, 0.0], [0.0, 0.0, 43.2]], "symbols": "Zn In Ga O O O O Zn In Ga O O O O Zn In Ga O O O O Zn In Ga O O O O Zn In Ga O O O O Zn In Ga O O O O Zn In Ga O O O O Zn In Ga O O O O Zn In Ga O O O O Zn In Ga O O O O Zn In Ga O O O O Zn In Ga O O O O Zn In Ga O O O O Zn In Ga O O O O Zn In Ga O O O O Zn In Ga O O O O Zn In Ga O O O O Zn In Ga O O O O Zn In Ga O O O O Zn In Ga O O O O Zn In Ga O O O O Zn In Ga O O O O Zn In Ga O O O O Zn In Ga O O O O Zn In Ga O O O O Zn In Ga O O O O Zn In Ga O O O O Zn In Ga O O O O Zn In Ga O O O O Zn In Ga O O O O Zn In Ga O O O O Zn In Ga O O O O Zn In Ga O O O O La Se La Se La Se La Se La Se La Se La Se La Se La Se La Se La Se La Se La Se La Se La Se La Se La Se La Se La Se La Se La Se La Se La Se La Se La Se La Se La Se La Se La Se La Se La Se La Se", "substrate_atoms": 231, "positions_from_the_learned_potential_A": [[-5.37, 0.28, 7.46], [-9.53, 3.44, 7.35], [-4.01, -2.56, 7.36], [-5.86, -2.84, 7.23], [-3.81, -0.74, 7.12], [-7.58, 4.18, 7.09], [-5.42, 2.14, 7.2], [-8.55, -0.01, 8.74], [-6.66, 3.05, 8.76], [-4.81, 6.09, 8.84], [-6.7, 6.1, 8.9], [-0.88, -0.51, 8.73], [-10.59, 4.14, 9.07], [-8.55, 2.0, 8.76], [-5.71, -0.02, 10.51], [-9.55, 2.96, 10.52], [-7.65, 6.05, 10.52], [-5.73, -2.4, 10.5], [-3.78, -0.5, 10.45], [-7.68, 4.1, 10.48], [-5.75, 1.94, 10.49], [-8.6, 0.01, 12.15], [-6.69, 3.03, 12.15], [-4.78, 6.06, 12.15], [-6.69, 6.07, 12.15], [-0.96, -0.55, 12.15], [-10.51, 4.11, 12.15], [-8.6, 1.97, 12.15], [-5.73, 0.01, 13.8], [-9.55, 3.03, 13.8], [-7.64, 6.06, 13.8], [-5.73, -2.5, 13.8], [-3.82, -0.55, 13.8], [-7.64, 4.11, 13.8], [-5.73, 1.97, 13.8], [-8.6, 0.01, 15.46], [-6.69, 3.03, 15.46], [-4.78, 6.06, 15.46], [-6.69, 6.07, 15.46], [-0.96, -0.55, 15.46], [-10.51, 4.11, 15.46], [-8.6, 1.97, 15.46], [-5.73, 0.01, 17.11], [-9.55, 3.03, 17.11], [-7.64, 6.06, 17.11], [-5.73, -2.5, 17.11], [-3.82, -0.55, 17.11], [-7.64, 4.11, 17.11], [-5.73, 1.97, 17.11], [-8.6, 0.01, 18.77], [-6.69, 3.03, 18.77], [-4.78, 6.06, 18.77], [-6.69, 6.07, 18.77], [-0.96, -0.55, 18.77], [-10.51, 4.11, 18.77], [-8.6, 1.97, 18.77], [-5.69, 0.0, 20.31], [-9.54, 3.08, 20.4], [-7.63, 6.05, 20.41], [-5.72, -2.52, 20.42], [-3.8, -0.53, 20.47], [-7.61, 4.1, 20.47], [-5.68, 1.95, 20.46], [-8.56, 0.12, 21.91], [-6.71, 2.92, 22.06], [-4.77, 6.03, 22.07], [-6.66, 6.06, 22.07], [-1.0, -0.53, 21.98], [-10.57, 4.18, 22.13], [-8.63, 2.04, 22.07], [-5.61, 0.03, 23.44], [-9.33, 3.89, 23.86], [-3.61, -1.99, 23.66], [-5.44, -2.43, 23.54], [-3.73, -0.13, 23.82], [-6.51, 5.76, 24.99], [-6.33, 1.75, 23.94], [-13.01, -8.29, 7.46], [-3.8, 3.44, 7.35], [-15.48, -2.56, 7.36], [-3.95, 5.73, 7.23], [-15.27, -0.74, 7.12], [-15.22, -4.39, 7.09], [-13.06, -6.43, 7.2], [-2.82, -0.01, 8.74], [-14.31, -5.52, 8.76], [-12.45, -2.49, 8.84], [-14.34, -2.48, 8.9], [-12.35, -0.51, 8.73], [-4.85, 4.14, 9.07], [-2.82, 2.0, 8.76], [-17.18, -0.02, 10.51], [-3.82, 2.96, 10.52], [-15.29, -2.52, 10.52], [-3.82, 6.18, 10.5], [-15.24, -0.5, 10.45], [-1.95, 4.1, 10.48], [-13.4, -6.63, 10.49], [-2.87, 0.01, 12.15], [-14.33, -5.54, 12.15], [-12.42, -2.52, 12.15], [-14.33, -2.5, 12.15], [-12.42, -0.55, 12.15], [-4.78, 4.11, 12.15], [-2.87, 1.97, 12.15], [-13.38, -8.57, 13.8], [-3.82, 3.03, 13.8], [-15.29, -2.52, 13.8], [-3.82, 6.07, 13.8], [-15.29, -0.55, 13.8], [-1.91, 4.11, 13.8], [-13.38, -6.6, 13.8], [-2.87, 0.01, 15.46], [-14.33, -5.54, 15.46], [-12.42, -2.52, 15.46], [-14.33, -2.5, 15.46], [-12.42, -0.55, 15.46], [-4.78, 4.11, 15.46], [-2.87, 1.97, 15.46], [-13.38, -8.57, 17.11], [-3.82, 3.03, 17.11], [-15.29, -2.52, 17.11], [-3.82, 6.07, 17.11], [-15.29, -0.55, 17.11], [-1.91, 4.11, 17.11], [-13.38, -6.6, 17.11], [-2.87, 0.01, 18.77], [-14.33, -5.54, 18.77], [-12.42, -2.52, 18.77], [-14.33, -2.5, 18.77], [-12.42, -0.55, 18.77], [-4.78, 4.11, 18.77], [-2.87, 1.97, 18.77], [-17.16, 0.03, 20.31], [-3.81, 3.1, 20.38], [-15.27, -2.53, 20.41], [-3.81, 6.01, 20.45], [-15.28, -0.57, 20.45], [-1.87, 4.11, 20.46], [-13.32, -6.58, 20.5], [-2.82, 0.19, 21.98], [-14.24, -5.47, 22.08], [-12.38, -2.51, 22.14], [-14.32, -2.6, 22.11], [-12.39, -0.53, 22.05], [-4.87, 4.04, 22.11], [-2.79, 2.13, 22.09], [-13.3, -8.23, 23.23], [-3.86, 3.05, 23.73], [-15.29, -1.99, 23.57], [-3.72, 6.06, 23.63], [-15.32, -0.17, 23.54], [-14.77, -2.84, 25.07], [-13.6, -6.5, 23.96], [-11.1, 0.28, 7.46], [-11.44, -5.14, 7.35], [-9.75, -2.56, 7.36], [-11.59, -2.84, 7.23], [-9.54, -0.74, 7.12], [-9.49, -4.39, 7.09], [-11.15, 2.14, 7.2], [-14.28, -0.01, 8.74], [-12.4, 3.05, 8.76], [-6.72, -2.49, 8.84], [-8.61, -2.48, 8.9], [-6.62, -0.51, 8.73], [-12.5, -4.44, 9.07], [-10.46, -6.57, 8.76], [-11.45, -0.02, 10.51], [-11.46, -5.61, 10.52], [-9.56, -2.52, 10.52], [-11.46, -2.4, 10.5], [-9.51, -0.5, 10.45], [-9.59, -4.48, 10.48], [-11.49, 1.94, 10.49], [-14.33, 0.01, 12.15], [-12.42, 3.03, 12.15], [-6.69, -2.52, 12.15], [-8.6, -2.5, 12.15], [-6.69, -0.55, 12.15], [-12.42, -4.47, 12.15], [-10.51, -6.6, 12.15], [-11.47, 0.01, 13.8], [-11.47, -5.54, 13.8], [-9.55, -2.52, 13.8], [-11.47, -2.5, 13.8], [-9.55, -0.55, 13.8], [-9.55, -4.47, 13.8], [-11.47, 1.97, 13.8], [-14.33, 0.01, 15.46], [-12.42, 3.03, 15.46], [-6.69, -2.52, 15.46], [-8.6, -2.5, 15.46], [-6.69, -0.55, 15.46], [-12.42, -4.47, 15.46], [-10.51, -6.6, 15.46], [-11.47, 0.01, 17.11], [-11.47, -5.54, 17.11], [-9.55, -2.52, 17.11], [-11.47, -2.5, 17.11], [-9.55, -0.55, 17.11], [-9.55, -4.47, 17.11], [-11.47, 1.97, 17.11], [-14.33, 0.01, 18.77], [-12.42, 3.03, 18.77], [-6.69, -2.52, 18.77], [-8.6, -2.5, 18.77], [-6.69, -0.55, 18.77], [-12.42, -4.47, 18.77], [-10.51, -6.6, 18.77], [-11.45, 0.02, 20.33], [-11.42, -5.45, 20.38], [-9.56, -2.53, 20.4], [-11.48, -2.56, 20.46], [-9.58, -0.55, 20.41], [-9.48, -4.46, 20.46], [-11.42, 1.98, 20.47], [-14.21, 0.16, 21.92], [-12.34, 3.01, 22.1], [-6.7, -2.47, 22.05], [-8.66, -2.48, 22.09], [-6.71, -0.54, 21.99], [-12.38, -4.46, 22.19], [-10.43, -6.49, 21.99], [-11.25, 0.17, 23.44], [-11.33, -5.58, 23.8], [-9.57, -2.17, 23.7], [-11.45, -2.32, 23.83], [-9.35, -0.28, 23.76], [-8.65, -3.24, 24.82], [-11.82, 1.92, 23.94], [-14.79, -0.58, 35.81], [-12.76, -2.73, 36.11], [-12.76, -2.73, 32.95], [-14.79, -0.59, 32.9], [-14.78, -0.54, 29.87], [-12.8, -2.7, 29.77], [-12.82, -2.53, 26.07], [-14.6, -0.2, 26.9], [-1.89, -0.58, 35.81], [-3.68, 5.85, 36.11], [-3.68, 5.84, 32.95], [-1.89, -0.59, 32.9], [-1.84, -0.61, 29.92], [-3.67, 5.83, 29.77], [-3.96, 5.52, 25.91], [-1.62, -0.55, 26.88], [-1.66, 3.7, 35.81], [-13.0, -7.01, 36.11], [-13.0, -7.02, 32.95], [-1.65, 3.7, 32.9], [-1.68, 3.69, 29.93], [-13.0, -6.99, 29.78], [-13.0, -6.85, 26.34], [-1.86, 3.5, 27.01], [-10.25, 3.7, 35.81], [-8.22, 1.56, 36.11], [-8.22, 1.56, 32.95], [-10.25, 3.7, 32.9], [-10.24, 3.68, 29.95], [-8.23, 1.52, 29.86], [-8.17, 1.28, 25.28], [-10.23, 3.58, 26.95], [-6.19, -0.58, 35.81], [-7.98, 5.85, 36.11], [-7.98, 5.84, 32.95], [-6.19, -0.59, 32.9], [-6.2, -0.6, 29.91], [-7.95, 5.82, 29.79], [-7.92, 5.57, 26.7], [-6.21, -0.66, 26.72], [-5.95, 3.7, 35.81], [-3.92, 1.56, 36.11], [-3.92, 1.56, 32.95], [-5.95, 3.7, 32.9], [-5.94, 3.64, 29.94], [-3.92, 1.48, 29.75], [-3.91, 1.29, 26.44], [-6.0, 3.34, 26.99], [-10.73, -4.87, 35.81], [-12.52, 1.56, 36.11], [-12.52, 1.56, 32.95], [-10.73, -4.88, 32.9], [-10.75, -4.84, 29.99], [-12.53, 1.6, 29.82], [-12.6, 1.94, 26.07], [-10.87, -4.65, 27.08], [-10.49, -0.58, 35.81], [-8.46, -2.73, 36.11], [-8.46, -2.73, 32.95], [-10.49, -0.59, 32.9], [-10.52, -0.54, 29.87], [-8.47, -2.71, 29.92], [-8.48, -2.7, 26.88], [-10.59, -0.42, 26.76]], "relaxed_positions_A": [[-5.37, 0.28, 7.46], [-9.53, 3.44, 7.35], [-4.01, -2.56, 7.36], [-5.86, -2.84, 7.23], [-3.81, -0.74, 7.12], [-7.58, 4.18, 7.09], [-5.42, 2.14, 7.2], [-8.55, -0.01, 8.74], [-6.66, 3.05, 8.76], [-4.81, 6.09, 8.84], [-6.7, 6.1, 8.9], [-0.88, -0.51, 8.73], [-10.59, 4.14, 9.07], [-8.55, 2.0, 8.76], [-5.71, -0.02, 10.51], [-9.55, 2.96, 10.52], [-7.65, 6.05, 10.52], [-5.73, -2.4, 10.5], [-3.78, -0.5, 10.45], [-7.68, 4.1, 10.48], [-5.75, 1.94, 10.49], [-8.6, 0.01, 12.15], [-6.69, 3.03, 12.15], [-4.78, 6.06, 12.15], [-6.69, 6.07, 12.15], [-0.96, -0.55, 12.15], [-10.51, 4.11, 12.15], [-8.6, 1.97, 12.15], [-5.73, 0.01, 13.8], [-9.55, 3.03, 13.8], [-7.64, 6.06, 13.8], [-5.73, -2.5, 13.8], [-3.82, -0.55, 13.8], [-7.64, 4.11, 13.8], [-5.73, 1.97, 13.8], [-8.6, 0.01, 15.46], [-6.69, 3.03, 15.46], [-4.78, 6.06, 15.46], [-6.69, 6.07, 15.46], [-0.96, -0.55, 15.46], [-10.51, 4.11, 15.46], [-8.6, 1.97, 15.46], [-5.73, 0.01, 17.11], [-9.55, 3.03, 17.11], [-7.64, 6.06, 17.11], [-5.73, -2.5, 17.11], [-3.82, -0.55, 17.11], [-7.64, 4.11, 17.11], [-5.73, 1.97, 17.11], [-8.6, 0.01, 18.77], [-6.69, 3.03, 18.77], [-4.78, 6.06, 18.77], [-6.69, 6.07, 18.77], [-0.96, -0.55, 18.77], [-10.51, 4.11, 18.77], [-8.6, 1.97, 18.77], [-5.68, 0.0, 20.34], [-9.55, 3.07, 20.41], [-7.63, 6.05, 20.42], [-5.72, -2.51, 20.41], [-3.79, -0.54, 20.47], [-7.62, 4.11, 20.45], [-5.69, 1.96, 20.44], [-8.56, 0.14, 21.93], [-6.71, 2.92, 22.06], [-4.75, 6.0, 22.11], [-6.65, 6.03, 22.08], [-0.98, -0.57, 22.05], [-10.59, 4.16, 22.13], [-8.63, 2.07, 22.07], [-5.61, 0.06, 23.47], [-9.38, 3.83, 23.85], [-3.63, -2.01, 23.65], [-5.44, -2.5, 23.55], [-3.75, -0.16, 23.78], [-6.52, 5.78, 25.01], [-6.34, 1.77, 23.94], [-13.01, -8.29, 7.46], [-3.8, 3.44, 7.35], [-15.48, -2.56, 7.36], [-3.95, 5.73, 7.23], [-15.27, -0.74, 7.12], [-15.22, -4.39, 7.09], [-13.06, -6.43, 7.2], [-2.82, -0.01, 8.74], [-14.31, -5.52, 8.76], [-12.45, -2.49, 8.84], [-14.34, -2.48, 8.9], [-12.35, -0.51, 8.73], [-4.85, 4.14, 9.07], [-2.82, 2.0, 8.76], [-17.18, -0.02, 10.51], [-3.82, 2.96, 10.52], [-15.29, -2.52, 10.52], [-3.82, 6.18, 10.5], [-15.24, -0.5, 10.45], [-1.95, 4.1, 10.48], [-13.4, -6.63, 10.49], [-2.87, 0.01, 12.15], [-14.33, -5.54, 12.15], [-12.42, -2.52, 12.15], [-14.33, -2.5, 12.15], [-12.42, -0.55, 12.15], [-4.78, 4.11, 12.15], [-2.87, 1.97, 12.15], [-13.38, -8.57, 13.8], [-3.82, 3.03, 13.8], [-15.29, -2.52, 13.8], [-3.82, 6.07, 13.8], [-15.29, -0.55, 13.8], [-1.91, 4.11, 13.8], [-13.38, -6.6, 13.8], [-2.87, 0.01, 15.46], [-14.33, -5.54, 15.46], [-12.42, -2.52, 15.46], [-14.33, -2.5, 15.46], [-12.42, -0.55, 15.46], [-4.78, 4.11, 15.46], [-2.87, 1.97, 15.46], [-13.38, -8.57, 17.11], [-3.82, 3.03, 17.11], [-15.29, -2.52, 17.11], [-3.82, 6.07, 17.11], [-15.29, -0.55, 17.11], [-1.91, 4.11, 17.11], [-13.38, -6.6, 17.11], [-2.87, 0.01, 18.77], [-14.33, -5.54, 18.77], [-12.42, -2.52, 18.77], [-14.33, -2.5, 18.77], [-12.42, -0.55, 18.77], [-4.78, 4.11, 18.77], [-2.87, 1.97, 18.77], [-17.18, 0.05, 20.35], [-3.81, 3.08, 20.41], [-15.29, -2.53, 20.39], [-3.83, 6.01, 20.45], [-15.31, -0.57, 20.41], [-1.89, 4.11, 20.43], [-13.34, -6.57, 20.52], [-2.8, 0.2, 22.0], [-14.24, -5.42, 22.13], [-12.36, -2.51, 22.17], [-14.3, -2.59, 22.03], [-12.38, -0.53, 22.04], [-4.87, 4.02, 22.15], [-2.78, 2.14, 22.13], [-13.26, -8.27, 23.29], [-3.9, 2.98, 23.8], [-15.23, -2.09, 23.58], [-3.66, 5.97, 23.7], [-15.3, -0.27, 23.54], [-14.27, -2.99, 24.78], [-13.5, -6.53, 24.03], [-11.1, 0.28, 7.46], [-11.44, -5.14, 7.35], [-9.75, -2.56, 7.36], [-11.59, -2.84, 7.23], [-9.54, -0.74, 7.12], [-9.49, -4.39, 7.09], [-11.15, 2.14, 7.2], [-14.28, -0.01, 8.74], [-12.4, 3.05, 8.76], [-6.72, -2.49, 8.84], [-8.61, -2.48, 8.9], [-6.62, -0.51, 8.73], [-12.5, -4.44, 9.07], [-10.46, -6.57, 8.76], [-11.45, -0.02, 10.51], [-11.46, -5.61, 10.52], [-9.56, -2.52, 10.52], [-11.46, -2.4, 10.5], [-9.51, -0.5, 10.45], [-9.59, -4.48, 10.48], [-11.49, 1.94, 10.49], [-14.33, 0.01, 12.15], [-12.42, 3.03, 12.15], [-6.69, -2.52, 12.15], [-8.6, -2.5, 12.15], [-6.69, -0.55, 12.15], [-12.42, -4.47, 12.15], [-10.51, -6.6, 12.15], [-11.47, 0.01, 13.8], [-11.47, -5.54, 13.8], [-9.55, -2.52, 13.8], [-11.47, -2.5, 13.8], [-9.55, -0.55, 13.8], [-9.55, -4.47, 13.8], [-11.47, 1.97, 13.8], [-14.33, 0.01, 15.46], [-12.42, 3.03, 15.46], [-6.69, -2.52, 15.46], [-8.6, -2.5, 15.46], [-6.69, -0.55, 15.46], [-12.42, -4.47, 15.46], [-10.51, -6.6, 15.46], [-11.47, 0.01, 17.11], [-11.47, -5.54, 17.11], [-9.55, -2.52, 17.11], [-11.47, -2.5, 17.11], [-9.55, -0.55, 17.11], [-9.55, -4.47, 17.11], [-11.47, 1.97, 17.11], [-14.33, 0.01, 18.77], [-12.42, 3.03, 18.77], [-6.69, -2.52, 18.77], [-8.6, -2.5, 18.77], [-6.69, -0.55, 18.77], [-12.42, -4.47, 18.77], [-10.51, -6.6, 18.77], [-11.45, 0.02, 20.35], [-11.43, -5.46, 20.41], [-9.56, -2.53, 20.41], [-11.47, -2.55, 20.45], [-9.56, -0.55, 20.41], [-9.49, -4.47, 20.46], [-11.43, 1.97, 20.45], [-14.23, 0.11, 21.91], [-12.34, 2.95, 22.11], [-6.69, -2.47, 22.06], [-8.64, -2.45, 22.07], [-6.69, -0.54, 22.02], [-12.33, -4.45, 22.24], [-10.44, -6.53, 21.99], [-11.27, 0.04, 23.54], [-11.29, -5.64, 23.81], [-9.51, -2.15, 23.7], [-11.38, -2.21, 23.82], [-9.29, -0.26, 23.79], [-8.59, -3.24, 24.79], [-11.79, 1.86, 23.97], [-14.84, -0.56, 35.81], [-12.8, -2.7, 36.11], [-12.8, -2.71, 32.95], [-14.83, -0.56, 32.9], [-14.83, -0.54, 29.86], [-12.82, -2.68, 29.75], [-12.76, -2.5, 26.16], [-14.72, -0.27, 26.86], [-1.94, -0.56, 35.81], [-3.73, 5.87, 36.11], [-3.72, 5.87, 32.95], [-1.93, -0.56, 32.9], [-1.88, -0.58, 29.93], [-3.72, 5.86, 29.77], [-4.27, 5.56, 25.94], [-1.71, -0.48, 26.93], [-1.7, 3.73, 35.81], [-13.04, -6.99, 36.11], [-13.04, -6.99, 32.95], [-1.69, 3.72, 32.9], [-1.71, 3.73, 29.92], [-13.04, -6.97, 29.77], [-13.06, -6.79, 26.36], [-1.94, 3.65, 26.98], [-10.3, 3.73, 35.81], [-8.27, 1.58, 36.11], [-8.26, 1.58, 32.95], [-10.29, 3.72, 32.9], [-10.29, 3.68, 29.96], [-8.25, 1.55, 29.86], [-8.17, 1.31, 25.36], [-10.22, 3.56, 26.96], [-6.24, -0.56, 35.81], [-8.03, 5.87, 36.11], [-8.02, 5.87, 32.95], [-6.23, -0.56, 32.9], [-6.23, -0.57, 29.92], [-8.01, 5.85, 29.81], [-8.0, 5.66, 26.75], [-6.23, -0.63, 26.74], [-6.0, 3.73, 35.81], [-3.97, 1.58, 36.11], [-3.96, 1.58, 32.95], [-5.99, 3.72, 32.9], [-5.98, 3.68, 29.95], [-3.95, 1.53, 29.77], [-3.97, 1.39, 26.63], [-6.13, 3.36, 27.0], [-10.77, -4.85, 35.81], [-12.57, 1.58, 36.11], [-12.56, 1.58, 32.95], [-10.77, -4.85, 32.9], [-10.79, -4.83, 29.99], [-12.58, 1.6, 29.8], [-12.61, 1.89, 26.08], [-10.86, -4.68, 27.08], [-10.54, -0.56, 35.81], [-8.5, -2.7, 36.11], [-8.5, -2.71, 32.95], [-10.53, -0.56, 32.9], [-10.54, -0.52, 29.89], [-8.5, -2.7, 29.92], [-8.46, -2.73, 26.86], [-10.54, -0.4, 26.8]], "largest_force_eV_per_A": 0.077}, "notes_on_the_results": {"warnings": ["The Fermi level has reached r²SCAN's own conduction band, whose carriers hold it back, so the barriers are less sure. The edges are read just behind the relaxed atoms.", "A negative barrier's size isn't reliable, since the edges were corrected after the charge had settled, and the k-mesh misses the band's extremum. It means that there is little or no barrier, and that the other is about the gap.", "The joined cell has rearranged, moving an atom of O in InGaZnO₄ by 2.4 Å and an atom of La in LaSe by 1.5 Å, and another search could end elsewhere.", "The crystals have begun to react or mix, and the values include that. These atoms have lost at least half of their shortest bonds to their own crystal, and are bonded to the other: 3 O of InGaZnO₄ (from In to La)."]}, "run_times": ["structure search with the learned potential PET-MAD and D3 (295 atoms): 1,573 s on 16 vCPUs (AMD EPYC).", "r²SCAN+rVV10 potentials and edges of a bulk crystal in our DFT code (7 atoms): 7 s on 16 vCPUs (AMD EPYC).", "HSE06 band edges of a bulk crystal in our DFT code (7 atoms): 10 s on 16 vCPUs (AMD EPYC).", "r²SCAN+rVV10 relaxation of a slab in our DFT code, 3 runs (64 to 295 atoms): 142 to 1,944 s each on 16 vCPUs (Intel Xeon).", "r²SCAN+rVV10 single point of a slab in our DFT code (295 atoms): 711 s on 60 vCPUs (Intel Xeon).", "r²SCAN+rVV10 single point of a slab in our DFT code, 2 runs (64 to 231 atoms): 113 to 406 s each on 16 vCPUs (Intel Xeon)."]}